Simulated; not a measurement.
{"formula": "CeGdAs", "space_group": "I4/mmm", "property": "orbital make-up of the electronic states", "method": {"name": "r²SCAN, with Löwdin's projections of the states", "program": "our DFT code", "known_error": "In our tests on 61 crystals, our DFT code and VASP agreed within 0.05 eV on a centre and 1 point on a share nine times in ten, but another choice of orbitals often changes a share by 10 to 60% of itself, and typically moves a centre by 0.1 eV, or by 0.3 for an early metal's d and 0.7 for a metal's p."}, "notes": ["Our DFT code projects the states on free atoms' orbitals, made orthogonal by Löwdin's method, and our own script averages over energy, so counts and shares are approximate.", "A shell's centre is the mean energy of the middle 80% of its filled states, over all its element's atoms, and its marks are the means around their 10% and 90% points. Its count includes its share of the bonds, so a formally empty shell has one too.", "r²SCAN puts Gd's filled 4f states about 3 eV too high, and its empty ones too low.", "Energies are from the Fermi level, and states are counted down to −12 eV, or −17 for Ce 5d, Gd 5d, As 4s and As 4p. A shell may have gaps between its marks, so its centre is a mean and needn't be a level. Weight in a distant band can pull a mark far out, and the centre too.", "Densities of states are of both spins, and are converged to about 5%, except beside narrow peaks and in dips. Those at the Fermi level are averaged over about 0.1 eV, so beside a steep edge they take in its tail.", "The rest of the states lies in shells that aren't named, such as most elements' outer s, or in no orbital, as between the atoms. Most metals' empty p shells aren't projected on, so their neighbours' counts and shares take in part of that weight.", "The d shells of Ce and Gd are wide enough to take in part of the neighbours' states, so their weight in the filled states and at the Fermi level can be too high.", "These states are calculated without spin–orbit coupling, which would split Ce 4f and Gd 4f.", "The remaining notes are on the crystal's structure and ground state.", "r²SCAN leaves the 4f electron of trivalent Ce at the Fermi level, which can make an insulator a metal. A partly filled 4f shell has several states in r²SCAN, and a calculation can end in one that is up to 0.1 eV per atom above the lowest.", "r²SCAN can give a metal moments that are too large, or that the real one lacks, and can choose the wrong order."], "values": {"filled_shells": {"Ce 5d": {"electrons_per_atom": 2.5, "centre_eV": -1.86, "lower_mark_eV": -5.7, "upper_mark_eV": -0.3}, "Ce 4f": {"electrons_per_atom": 1.2, "centre_eV": -0.43, "lower_mark_eV": -1.9, "upper_mark_eV": 0.0}, "Gd 5d": {"electrons_per_atom": 2.1, "centre_eV": -2.31, "lower_mark_eV": null, "upper_mark_eV": -0.4}, "Gd 4f": {"electrons_per_atom": 7.0, "centre_eV": -5.76, "lower_mark_eV": -5.8, "upper_mark_eV": -5.7}, "As 4s": {"electrons_per_atom": 1.5, "centre_eV": -11.09, "lower_mark_eV": -11.4, "upper_mark_eV": -10.7}, "As 4p": {"electrons_per_atom": 3.7, "centre_eV": -3.14, "lower_mark_eV": -4.3, "upper_mark_eV": -2.2}}, "states_at_the_fermi_level_per_eV_per_atom": 1.0, "mean_states_per_eV_per_atom_in_ranges_from_the_fermi_level": {"−1.5 to 0 eV": 0.75, "−0.3 to 0 eV": 1.15, "0 to 0.3 eV": 0.95, "0 to 1.5 eV": 3.65}, "shares_at_the_fermi_level_percent": {"Ce 4f": 62, "Ce 5d": 17, "Gd 5d": 14, "As 4p": 2, "Gd 4f": 1, "the rest": 4}, "states_at_the_fermi_level_per_eV_per_atom_of_its_element": {"Ce 5d": 0.52, "Ce 4f": 1.86, "Gd 5d": 0.41, "Gd 4f": 0.027, "As 4s": 0.006, "As 4p": 0.048}}, "structure": {"cell": {"a": 4.166, "c": 16.984}, "sites": [["Ce", "4c", 0, 0.5, 0], ["Gd", "4e", 0, 0, 0.1819], ["As", "4e", 0, 0, 0.361]], "relaxed_in": "r²SCAN", "starting_structure": "a guess, made by putting other elements into another crystal's structure, and relaxing or resizing it with learned potentials"}, "ground_state": {"method": "r²SCAN", "program": "our DFT code", "energy_above_hull_meV_per_atom": 0, "magnetic_order": "ferrimagnetic"}, "notes_on_the_results": {"notes": ["Part of Gd 5d lies far down, among the s bands, which pull its lower mark down to −7.3 eV, so that isn't given as a value.", "Within 1.5 eV of the Fermi level the density of states, per eV and atom and averaged over about 0.1 eV, is highest (9.49) at +1.45 eV. Within 1.5 eV of the Fermi level it is lowest (0.30) at the lower end of that range."]}, "run_times": {"this_property": ["Our DFT code, r²SCAN single point with density of states (6 atoms, 9×9×9 k-mesh, 16×16×16 k-mesh for the density of states, spin-polarised): 2.2 min on 16 vCPUs (AMD EPYC)."]}}